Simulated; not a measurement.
{"series": "Grain boundaries in Al3Sc (L12): the misorientation of the (114) twin, on other planes through [1-10]", "what_changes": "the plane's inclination to (114)", "about": "These values are gathered from the members' own records, and the series may have further members that aren't given here. A pair of members is compared in the methods that have both. The methods disagree on it if two put it in opposite orders, each by more than any stated margin, and it's otherwise too close to tell if one is within that margin. Signs are counted likewise. A percentage is null where the mean size is within the margin. Agreement between methods doesn't show that they're right.", "quantities": [{"quantity": "the boundary's energy, in J/m²", "methods_and_checks": ["DFT at 0 K in the DFT code, on the lowest form that a search with potentials found, but for any that was set aside. r²SCAN relaxed it, and PBEsol and RPBE are single points, scaled to their own bulk volumes. The boundary has the crystal's own composition. The parted faces keep the boundary's repeat, with no larger reconstruction, and may keep part of the boundary. A larger repeat or a further search may find a weaker cut. Our energies of conducting compounds' boundaries have no lab check, as we found no usable measurement."], "members": [{"member": "0.0°, Σ9 (114)[1-10] symmetric tilt boundary", "r²SCAN": 0.886, "PBEsol": 0.854, "RPBE": 0.731}, {"member": "35.3°, Σ9 (111)/(-1-15)[1-10] asymmetric tilt boundary", "r²SCAN": 0.876, "PBEsol": 0.834, "RPBE": 0.715}, {"member": "90.0°, Σ9 (221)[1-10] symmetric tilt boundary", "r²SCAN": 0.931, "PBEsol": 0.915, "RPBE": 0.778}], "agreement": {"margin": 0.02, "all methods": {"on_each_member's_sign": {"agree": 3, "disagree": 0}, "on_each_pair's_order": {"agree": 2, "disagree": 0, "too_close_to_tell": 1}}, "PBEsol against r²SCAN": {"on_each_member's_sign": {"agree": 3, "disagree": 0}, "on_each_pair's_order": {"agree": 2, "disagree": 0, "too_close_to_tell": 1}, "mean_difference": -0.03, "mean_absolute_difference_as_percent_of_the_mean_size": 3.3, "mean_absolute_difference_in_changes_between_members_as_percent_of_their_mean_size": 47.3}, "RPBE against r²SCAN": {"on_each_member's_sign": {"agree": 3, "disagree": 0}, "on_each_pair's_order": {"agree": 2, "disagree": 0, "too_close_to_tell": 1}, "mean_difference": -0.156, "mean_absolute_difference_as_percent_of_the_mean_size": 17.4, "mean_absolute_difference_in_changes_between_members_as_percent_of_their_mean_size": 14.5}}}, {"quantity": "the work of separation, in J/m²", "methods_and_checks": ["DFT at 0 K in the DFT code, on the lowest form that a search with potentials found, but for any that was set aside. r²SCAN relaxed it, and PBEsol and RPBE are single points, scaled to their own bulk volumes. The boundary has the crystal's own composition. The parted faces keep the boundary's repeat, with no larger reconstruction, and may keep part of the boundary. A larger repeat or a further search may find a weaker cut. Our energies of conducting compounds' boundaries have no lab check, as we found no usable measurement."], "members": [{"member": "0.0°, Σ9 (114)[1-10] symmetric tilt boundary", "r²SCAN": 2.25, "PBEsol": 2.4, "RPBE": 1.9}, {"member": "35.3°, Σ9 (111)/(-1-15)[1-10] asymmetric tilt boundary", "r²SCAN": 2.02, "PBEsol": 2.18, "RPBE": 1.69}, {"member": "90.0°, Σ9 (221)[1-10] symmetric tilt boundary", "r²SCAN": 2.07, "PBEsol": 2.22, "RPBE": 1.73}], "agreement": {"margin": 0.04, "all methods": {"on_each_member's_sign": {"agree": 3, "disagree": 0}, "on_each_pair's_order": {"agree": 2, "disagree": 0, "too_close_to_tell": 1}}, "PBEsol against r²SCAN": {"on_each_member's_sign": {"agree": 3, "disagree": 0}, "on_each_pair's_order": {"agree": 2, "disagree": 0, "too_close_to_tell": 1}, "mean_difference": 0.153, "mean_absolute_difference_as_percent_of_the_mean_size": 7.3, "mean_absolute_difference_in_changes_between_members_as_percent_of_their_mean_size": 4.3}, "RPBE against r²SCAN": {"on_each_member's_sign": {"agree": 3, "disagree": 0}, "on_each_pair's_order": {"agree": 2, "disagree": 0, "too_close_to_tell": 1}, "mean_difference": -0.34, "mean_absolute_difference_as_percent_of_the_mean_size": 16.1, "mean_absolute_difference_in_changes_between_members_as_percent_of_their_mean_size": 8.7}}}, {"quantity": "the excess volume, in Å³/Å²", "methods_and_checks": ["DFT at 0 K in the DFT code, on the lowest form that a search with potentials found, but for any that was set aside. r²SCAN relaxed it, and PBEsol and RPBE are single points, scaled to their own bulk volumes. The boundary has the crystal's own composition. The parted faces keep the boundary's repeat, with no larger reconstruction, and may keep part of the boundary. A larger repeat or a further search may find a weaker cut. Our energies of conducting compounds' boundaries have no lab check, as we found no usable measurement."], "members": [{"member": "0.0°, Σ9 (114)[1-10] symmetric tilt boundary", "r²SCAN": 0.43}, {"member": "35.3°, Σ9 (111)/(-1-15)[1-10] asymmetric tilt boundary", "r²SCAN": 0.38}, {"member": "90.0°, Σ9 (221)[1-10] symmetric tilt boundary", "r²SCAN": 0.35}]}]}